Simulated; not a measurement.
{"subject": "Diffusion of Si in place of Al, with one Al vacancy, along the Σ3 (111)[1-10] symmetric tilt boundary of RhAl (CsCl type)", "series": ["Vacancies, alone or with a guest, diffusing along the Σ3 (111)[1-10] symmetric tilt boundary of RhAl (CsCl type), in which the moving element changes", "Diffusion of Si in place of Al, with one Al vacancy, along grain boundaries of RhAl (CsCl type), in which the boundary changes"], "method": "Plane-wave PAW r²SCAN, at a cutoff of 450 eV, with no spin–orbit coupling, zero-point energy, tunnelling or entropy. The periodic cell has 112 sites and one defect, 8.4 Å from its images. Its size is fixed, as are the atoms at its second boundary, 12.4 Å away. The perfect crystal's cell has 128 sites, and meshes that are about as dense. A learned potential proposed the defect's forms and the hops between them, some of several atoms at once, within about 4.5 Å of the boundary. An optimiser of ours then relaxed on r²SCAN's forces the forms that might be lowest, and the forms and saddles of the lowest routes, aiming at 0.03 eV/Å, on 6 k-points and with a Gaussian smearing of 0.25 eV. Those runs had no spin. It passed by those of the host's hops that the potential, corrected by the case's DFT results, put about 0.3 eV or more under their route's top. Hops in which atoms pass from site to site in a ring round the cell, or that take an antisite about half its width from the rest of the defect, were left out. Each relaxed hop was traced from end to end, in steps that move no atom by more than about 1 Å, so a short one may have no points but its ends and its top. No frequencies were calculated. Each energy is a single point on 39 k-points, with a search for lower electronic states, extrapolated from a smearing of 0.15 eV. There the program solves a few k-points and interpolates to the rest, and the search's trials take a coarser mesh. The other methods are such single points on r²SCAN's deciding structures, on 39 k-points, scaled to their own volume of RhAl: PBEsol (360 eV, lengths × 0.9977) and RPBE (360 eV, lengths × 1.0142). Lengths, charges and moments are r²SCAN's. A route is a chain of hops that carries Si on without end, at least partly along the named direction, and its migration barrier is its highest point over that defect's lowest form. A guest and its vacancy or extra atom travel together, within about half the cell's width, so routes on which they part are left out. Of the host's atoms only Al was sent from site to site, so forms and routes with antisites weren't sought, though any that turned up count. They could raise or lower the barrier. Each migration barrier counts from the lowest state in its own cell, so where the boundary binds the mover it can have a higher one than the crystal and still carry more.", "known_errors": "In random cases without a gap, a second search, twice as hard and on another potential, changed the easiest direction's value by 0.03 eV on average (2% of the mean value), and by over 0.1 eV in 4 of 32, and the other direction's by 0.02 eV on average (1% of the mean value), and by over 0.1 eV in 3 of 32. In tests, mostly of metals' grain boundaries, a new search in a cell of about twice the area changed the easiest direction's value by 0.15 eV on average (8% of the mean value), and by over 0.1 eV in 7 of 12, and the other direction's by 0.13 eV on average (6% of the mean value), and by over 0.1 eV in 3 of 11. One ordered boundary or interface at 0 K isn't a real one, which is more disordered and has many routes. ", "lab_check": "Too few measurements could be compared to pass or fail our migration barriers in conducting compounds. The mean error of r²SCAN was 1.56 eV for 3 loosely measured activation energies of guests in films of TiN (205% of their size, with all of ours too high). Such measurements disagree widely, and a film may have open gaps between its grains.", "clean_boundary": {"method": "r²SCAN", "crystal": "CsCl type", "sigma": 3, "disorientation_deg": 60.0, "energy_J_m2": 1.667, "excess_volume_A": 0.4, "work_of_separation_J_m2": 3.26, "roomiest_hole_radius_A": 2.08, "roomiest_hole_radius_in_the_bulk_A": 1.67, "repeat_in_coincidence_cells": 1, "found_by": "A search of 989 trials on interatomic potentials, ranked by the learned PET-MAD, varied the grains' slide, the boundary's number of atoms and its repeat, at the crystal's composition. r²SCAN relaxed the lowest candidates, and this is the lowest of those that ended soundly, or the simplest that ties with it."}, "in_the_perfect_crystal": [{"defect": "Si in place of Al, with one Al vacancy", "searched": {"PET-MAD": {"starts": 20, "forms": 4, "paths": 5}, "r²SCAN": {"forms": 2, "paths": 2}}, "forms": [{"form": "A", "Si": {"neighbours_A": {"Rh": [2.49, 2.49, 2.49, 2.49, 2.58, 2.58, 2.58, 2.58], "Al": [2.99, 2.99, 2.99, 2.99, 3.08]}, "next_atom_beyond_those_A": 4.11, "Voronoi_volume_A3": 13.0, "from_the_nearest_Al_site_A": 0.08, "Bader_charge_e": 0.7}, "emptiest_Al_site_before_it_was_emptied": {"neighbours_A": {"Rh": [2.58, 2.58, 2.58, 2.58, 2.58, 2.58, 2.58, 2.58], "Al": [2.98, 2.98, 2.98, 2.98, 2.98, 2.98]}, "next_atom_beyond_those_A": 4.21, "Voronoi_volume_A3": 13.2}, "nearest_atom_to_that_site_now_A": 2.57, "Si_to_that_A": 2.9, "over_the_lowest_form_eV": {"r²SCAN": 0.0}}, {"form": "B", "Si": {"neighbours_A": {"Rh": [2.5, 2.5, 2.54, 2.54, 2.54, 2.54, 2.55, 2.55], "Al": [2.99, 2.99, 2.99, 2.99, 3.02, 3.02]}, "next_atom_beyond_those_A": 4.19, "Voronoi_volume_A3": 12.7, "from_the_nearest_Al_site_A": 0.03, "Bader_charge_e": 0.71}, "emptiest_Al_site_before_it_was_emptied": {"neighbours_A": {"Rh": [2.58, 2.58, 2.58, 2.58, 2.58, 2.58, 2.58, 2.58], "Al": [2.98, 2.98, 2.98, 2.98, 2.98, 2.98]}, "next_atom_beyond_those_A": 4.21, "Voronoi_volume_A3": 13.2}, "nearest_atom_to_that_site_now_A": 2.58, "Si_to_that_A": 4.19, "over_the_lowest_form_eV": {"r²SCAN": 0.22}}], "main_hops": [{"hop": 1, "between_forms": ["A", "A"], "atoms_that_move_A": [["Si", 2.82]], "Si_at_the_top": {"neighbours_A": {"Rh": [2.22, 2.22, 2.22, 2.22]}, "next_atom_beyond_those_A": 3.32, "Voronoi_volume_A3": 16.3, "Bader_charge_e": 1.59}, "top_over_its_two_ends_eV": {"r²SCAN": [1.79, 1.79]}, "top_over_the_lowest_form_eV": {"r²SCAN": 1.79}}, {"hop": 2, "between_forms": ["A", "B"], "atoms_that_move_A": [["Al", 2.86]], "Al_at_the_top": {"neighbours_A": {"Rh": [2.28, 2.28, 2.29, 2.29]}, "next_atom_beyond_those_A": 3.26, "Voronoi_volume_A3": 16.9, "Bader_charge_e": 2.05}, "top_over_its_two_ends_eV": {"r²SCAN": [2.35, 2.14]}, "top_over_the_lowest_form_eV": {"r²SCAN": 2.35}}], "lowest_route_in_any_direction": {"hops_in_a_repeat": 5, "repeat_A": 2.98, "highest_hop": 2, "migration_barrier_eV": {"r²SCAN": 2.35, "PBEsol": 2.27, "RPBE": 2.07}}}], "at_the_boundary": [{"defect": "Si in place of Al, with one Al vacancy", "searched": {"PET-MAD": {"starts": 52, "forms": 26, "paths": 50}, "r²SCAN": {"forms": 4, "paths": 3, "further_tops_looked_at": 2}}, "forms": [{"form": "A", "Si": {"height_A": 1.21, "neighbours_A": {"Rh": [2.39, 2.47, 2.48, 2.49, 2.58, 2.59, 2.67], "Al": [2.4, 2.85, 2.86, 2.86]}, "next_atom_beyond_those_A": 3.9, "Voronoi_volume_A3": 12.6, "from_the_nearest_Al_site_A": 0.02}, "emptiest_Al_site_before_it_was_emptied": {"height_A": 1.22, "neighbours_A": {"Al": [2.45, 2.85, 2.85, 2.85], "Rh": [2.46, 2.53, 2.53, 2.53, 2.72, 2.72, 2.72]}, "next_atom_beyond_those_A": 3.99, "Voronoi_volume_A3": 13.6}, "nearest_atom_to_that_site_now_A": 1.45, "Si_to_that_A": 4.21, "host_atoms_well_off_their_sites": 1, "over_the_lowest_form_eV": {"r²SCAN": 0.0}}, {"form": "B", "Si": {"height_A": 0.24, "neighbours_A": {"Rh": [2.13, 2.24, 2.31, 2.56, 2.57], "Al": [2.61, 2.61]}, "next_atom_beyond_those_A": 2.94, "Voronoi_volume_A3": 13.3, "from_the_nearest_Al_site_A": 2.45}, "emptiest_Al_site_before_it_was_emptied": {"height_A": 1.22, "neighbours_A": {"Al": [2.45, 2.85, 2.85, 2.85], "Rh": [2.46, 2.53, 2.53, 2.53, 2.72, 2.72, 2.72]}, "next_atom_beyond_those_A": 3.99, "Voronoi_volume_A3": 13.6}, "nearest_atom_to_that_site_now_A": 1.96, "Si_to_that_A": 2.45, "over_the_lowest_form_eV": {"r²SCAN": 1.74}}], "main_hops": [{"hop": 1, "between_forms": ["A", "B"], "atoms_that_move_A": [["Si", 2.45]], "Si_at_the_top": {"height_A": 0.59, "neighbours_A": {"Rh": [2.15, 2.25, 2.36, 2.59], "Al": [2.36, 2.71]}, "next_atom_beyond_those_A": 3.18, "Voronoi_volume_A3": 14.3}, "top_over_its_two_ends_eV": {"r²SCAN": [2.08, 0.34]}, "top_over_the_lowest_form_eV": {"r²SCAN": 2.08}}], "lowest_route_along_[1-10]": {"hops_in_a_repeat": 8, "repeat_A": {"[1-10]": 2.11, "[11-2]": 3.65}, "highest_hop": 1, "migration_barrier_eV": {"r²SCAN": 2.08, "PBEsol": 2.12, "RPBE": 1.81}}, "lowest_route_along_[11-2]": {"hops_in_a_repeat": 8, "repeat_A": {"[1-10]": 2.11, "[11-2]": 3.65}, "highest_hop": 1, "migration_barrier_eV": {"r²SCAN": 2.08, "PBEsol": 2.12, "RPBE": 1.81}}}], "result": {"in the perfect crystal": {"migration_barrier_eV": {"r²SCAN": 2.35, "PBEsol": 2.27, "RPBE": 2.07}}, "along [1-10]": {"migration_barrier_eV": {"r²SCAN": 2.08, "PBEsol": 2.12, "RPBE": 1.81}}, "along [11-2]": {"migration_barrier_eV": {"r²SCAN": 2.08, "PBEsol": 2.12, "RPBE": 1.81}}, "segregation_energy_eV_negative_if_bound": {"r²SCAN": -1.2, "PBEsol": -1.38, "RPBE": -1.13}, "easiest_top_over_the_lowest_state_in_the_perfect_crystal_eV": {"r²SCAN": 0.87, "PBEsol": 0.74, "RPBE": 0.68}, "easiest_direction_less_the_perfect_crystal_eV": {"r²SCAN": -0.28, "PBEsol": -0.16, "RPBE": -0.26}, "agreement": "The methods agree on the sign. In r²SCAN, PBEsol and RPBE the migration barrier is lower along the boundary. They span 0.12 eV, or 43% of the largest.", "with_the_segregation_energy_counted": {"about": "That difference plus the segregation energy is the change in the activation energy of the flux that this defect carries, while it's dilute and in equilibrium with the perfect crystal. A strongly bound one soon fills its sites, and then gains less. Another defect may carry more.", "easiest_direction_less_the_perfect_crystal_eV": {"r²SCAN": -1.48, "PBEsol": -1.54, "RPBE": -1.39}, "agreement": "The methods agree on the sign. In r²SCAN, PBEsol and RPBE that flux has a lower activation energy along the boundary. They span 0.15 eV, or 10% of the largest."}, "log10_rates": {"about": "The common logarithm of (kT/h) exp(−E/kT), per second, with that migration barrier as E. The prefactor is assumed, and entropies and correlation are left out, so it may be off by a few powers of ten. It's for a defect that is already there.", "at_100_C": {"easiest direction": {"r²SCAN": -15.2, "PBEsol": -15.7, "RPBE": -11.6, "spread": 4.1}, "perfect crystal": {"r²SCAN": -18.8, "PBEsol": -17.8, "RPBE": -15.1, "spread": 3.7}}, "at_400_C": {"easiest direction": {"r²SCAN": -2.4, "PBEsol": -2.7, "RPBE": -0.4, "spread": 2.3}, "perfect crystal": {"r²SCAN": -4.4, "PBEsol": -3.8, "RPBE": -2.4, "spread": 2.0}}}}, "structures": {"of": "Si in place of Al, with one Al vacancy, at the boundary, relaxed in r²SCAN", "cell_A": [[8.4246, 0.0, 0.0], [4.2123, 7.2959, 0.0], [0.0, 0.0, 24.8671]], "boundary_at_z_A": 12.43, "symbols": "Rh Rh Rh Rh Rh Rh Rh Rh Rh Rh Rh Rh Al Al Al Al Al Al Al Al Rh Rh Rh Rh Rh Rh Rh Rh Rh Rh Rh Rh Rh Rh Rh Rh Rh Rh Rh Rh Rh Rh Rh Rh Rh Rh Rh Rh Rh Rh Rh Rh Rh Rh Rh Rh Rh Rh Rh Rh Rh Rh Rh Rh Al Al Al Al Al Al Al Al Al Al Al Al Al Al Al Al Al Al Al Al Al Al Al Al Al Al Al Al Al Al Al Al Al Al Al Al Al Al Al Al Al Al Al Al Al Al Si", "lowest_form_A": [[2.11, 1.22, 0.0], [4.21, 2.43, 1.93], [4.21, 2.43, 22.93], [4.21, 4.86, 0.0], [6.32, 6.08, 1.93], [6.32, 6.08, 22.93], [6.32, 1.22, 0.0], [8.43, 2.43, 1.93], [8.43, 2.43, 22.93], [8.43, 4.86, 0.0], [10.53, 6.08, 1.93], [10.53, 6.08, 22.93], [0.0, 0.0, 1.22], [0.0, 0.0, 23.64], [2.11, 3.65, 1.22], [2.11, 3.65, 23.64], [4.21, 0.0, 1.22], [4.21, 0.0, 23.64], [6.32, 3.65, 1.22], [6.32, 3.65, 23.64], [0.0, 0.0, 3.7], [2.1, 1.22, 5.4], [4.21, 2.43, 7.12], [0.0, -0.0, 8.84], [2.06, 1.21, 10.62], [4.34, 2.36, 12.43], [2.11, 1.26, 14.25], [0.01, -0.01, 16.07], [4.22, 2.43, 17.75], [2.11, 1.22, 19.47], [0.0, -0.0, 21.17], [2.1, 3.65, 3.7], [4.21, 4.86, 5.4], [6.31, 6.08, 7.13], [2.11, 3.64, 8.85], [4.19, 4.9, 10.62], [6.27, 6.11, 12.42], [4.18, 4.83, 14.25], [2.11, 3.64, 16.0], [6.32, 6.08, 17.74], [4.21, 4.86, 19.47], [2.11, 3.65, 21.16], [4.21, -0.0, 3.7], [6.32, 1.22, 5.38], [8.42, 2.42, 7.12], [4.21, 0.0, 8.8], [6.35, 1.2, 10.5], [8.31, 2.3, 12.41], [6.32, 1.21, 14.37], [4.21, -0.01, 16.07], [8.43, 2.43, 17.75], [6.32, 1.21, 19.48], [4.21, -0.0, 21.17], [6.32, 3.65, 3.69], [8.43, 4.86, 5.4], [10.53, 6.08, 7.12], [6.31, 3.65, 8.8], [8.45, 4.84, 10.62], [10.59, 6.24, 12.41], [8.47, 4.83, 14.21], [6.32, 3.65, 16.07], [10.53, 6.08, 17.75], [8.43, 4.86, 19.47], [6.32, 3.65, 21.17], [2.1, 1.22, 2.73], [4.21, 2.43, 4.51], [0.0, -0.0, 6.26], [2.1, 1.22, 8.03], [4.16, 2.46, 9.81], [0.01, -0.01, 13.63], [4.18, 2.44, 15.08], [2.11, 1.22, 16.84], [0.01, -0.01, 18.61], [4.21, 2.43, 20.36], [2.11, 1.22, 22.14], [4.21, 4.86, 2.73], [6.32, 6.08, 4.51], [2.11, 3.65, 6.3], [4.2, 4.86, 8.03], [6.33, 6.07, 9.78], [2.1, 3.65, 12.66], [6.32, 6.07, 15.07], [4.2, 4.85, 16.84], [2.11, 3.64, 18.57], [6.32, 6.08, 20.36], [4.21, 4.86, 22.14], [6.32, 1.22, 2.72], [8.43, 2.43, 4.5], [4.21, -0.0, 6.25], [6.32, 1.21, 7.98], [8.46, 2.47, 9.78], [4.21, 0.01, 11.22], [4.22, -0.0, 13.64], [8.46, 2.44, 15.08], [6.32, 1.21, 16.88], [4.21, -0.01, 18.62], [8.43, 2.43, 20.36], [6.32, 1.22, 22.14], [8.43, 4.86, 2.73], [10.53, 6.08, 4.51], [6.32, 3.65, 6.25], [8.43, 4.86, 8.04], [10.51, 6.02, 9.78], [6.31, 3.64, 11.22], [6.32, 3.64, 13.64], [10.53, 6.04, 15.08], [8.44, 4.85, 16.83], [6.32, 3.65, 18.62], [10.53, 6.08, 20.36], [8.43, 4.86, 22.14], [-0.01, 0.0, 11.23]], "top_of_the_easiest_route_A": [[2.11, 1.22, 0.0], [4.21, 2.43, 1.93], [4.21, 2.43, 22.93], [4.21, 4.86, 0.0], [6.32, 6.08, 1.93], [6.32, 6.08, 22.93], [6.32, 1.22, 0.0], [8.43, 2.43, 1.93], [8.43, 2.43, 22.93], [8.43, 4.86, 0.0], [10.53, 6.08, 1.93], [10.53, 6.08, 22.93], [0.0, 0.0, 1.22], [0.0, 0.0, 23.64], [2.11, 3.65, 1.22], [2.11, 3.65, 23.64], [4.21, 0.0, 1.22], [4.21, 0.0, 23.64], [6.32, 3.65, 1.22], [6.32, 3.65, 23.64], [0.02, -0.03, 3.69], [2.14, 1.16, 5.38], [4.26, 2.34, 7.1], [0.04, -0.11, 8.84], [2.12, 1.16, 10.61], [4.29, 2.42, 12.45], [2.04, 1.37, 14.29], [-0.05, 0.09, 16.05], [4.16, 2.51, 17.76], [2.07, 1.27, 19.48], [-0.02, 0.03, 21.18], [2.12, 3.62, 3.69], [4.24, 4.81, 5.35], [6.37, 6.0, 7.1], [2.15, 3.55, 8.8], [4.36, 4.61, 10.26], [6.23, 6.09, 12.45], [4.09, 4.99, 14.22], [2.06, 3.75, 16.02], [6.26, 6.16, 17.77], [4.18, 4.92, 19.48], [2.09, 3.68, 21.17], [4.23, -0.03, 3.68], [6.35, 1.16, 5.38], [8.48, 2.34, 7.09], [4.27, -0.11, 8.77], [6.4, 1.08, 10.58], [8.26, 2.59, 12.52], [6.24, 1.33, 14.41], [4.14, 0.1, 16.11], [8.38, 2.51, 17.76], [6.29, 1.27, 19.49], [4.19, 0.03, 21.18], [6.34, 3.62, 3.68], [8.46, 4.81, 5.38], [10.56, 6.01, 7.09], [6.43, 3.51, 8.73], [8.47, 4.8, 10.59], [10.28, 6.27, 12.64], [8.36, 4.97, 14.33], [6.24, 3.76, 16.09], [10.48, 6.16, 17.77], [8.39, 4.92, 19.48], [6.3, 3.68, 21.18], [2.11, 1.2, 2.73], [4.23, 2.38, 4.5], [0.04, -0.07, 6.29], [2.13, 1.13, 8.04], [4.22, 2.23, 9.76], [-0.07, 0.34, 13.53], [4.12, 2.58, 15.09], [2.05, 1.31, 16.86], [-0.04, 0.07, 18.62], [4.18, 2.48, 20.37], [2.1, 1.23, 22.14], [4.22, 4.85, 2.71], [6.34, 6.04, 4.5], [2.14, 3.57, 6.28], [4.26, 4.79, 7.86], [6.37, 6.04, 9.76], [2.05, 3.69, 12.93], [6.24, 6.19, 15.1], [4.14, 4.96, 16.87], [2.07, 3.72, 18.58], [6.29, 6.12, 20.37], [4.2, 4.88, 22.14], [6.33, 1.2, 2.73], [8.45, 2.39, 4.5], [4.25, -0.06, 6.24], [6.39, 1.11, 8.01], [8.51, 2.34, 9.82], [4.2, -0.06, 11.22], [4.07, 0.16, 13.68], [8.37, 2.58, 15.13], [6.26, 1.3, 16.9], [4.16, 0.07, 18.64], [8.4, 2.48, 20.37], [6.31, 1.23, 22.15], [8.43, 4.85, 2.73], [10.55, 6.04, 4.5], [6.36, 3.57, 6.23], [8.49, 4.75, 8.02], [10.59, 5.93, 9.81], [6.36, 3.51, 11.18], [6.25, 3.74, 13.64], [10.46, 6.17, 15.16], [8.37, 4.95, 16.87], [6.28, 3.72, 18.63], [10.51, 6.12, 20.38], [8.42, 4.88, 22.14], [-0.26, -1.3, 11.84]]}, "run_times": ["search for forms and paths on the learned potential PET-MAD (111 atoms): 652 s on 16 vCPUs (AMD EPYC).", "r²SCAN relaxations of forms, paths and saddles in the DFT code, 6 runs (111 atoms): 11 to 32 s each on one H100.", "force constants on the learned potential PET-MAD, from which DFT's optimiser starts, 5 runs (111 atoms): 26 to 56 s each on 8 vCPUs (AMD EPYC, Intel Xeon).", "search for forms and paths on the learned potential PET-MAD, 9 runs (111 to 127 atoms): 2 to 201 s each on 8 vCPUs (AMD EPYC, Intel Xeon).", "r²SCAN single point, with a search for lower electronic states, in the DFT code, 4 runs (111 to 112 atoms): 707 to 797 s each on 8 vCPUs (AMD EPYC 9755, Intel Xeon).", "PBEsol stresses of the perfect crystal, for its lattice, in the DFT code (2 atoms): 10 s on 16 vCPUs (AMD EPYC).", "PBEsol single point, with a search for lower electronic states, in the DFT code, 3 runs (111 to 112 atoms): 304 to 338 s each on 8 vCPUs (AMD EPYC 9755, Intel Xeon).", "RPBE stresses of the perfect crystal, for its lattice, in the DFT code (2 atoms): 8 s on 16 vCPUs (AMD EPYC).", "RPBE single point, with a search for lower electronic states, in the DFT code, 3 runs (111 to 112 atoms): 311 to 414 s each on 8 vCPUs (AMD EPYC, AMD EPYC 9755).", "r²SCAN relaxations of forms, paths and saddles in the DFT code, 4 runs (127 atoms): 243 to 628 s each on 8 vCPUs (AMD EPYC 9755).", "r²SCAN single point, with a search for lower electronic states, in the DFT code, 4 runs (127 atoms): 33 to 41 s each on one H100.", "PBEsol single point, with a search for lower electronic states, in the DFT code, 2 runs (127 atoms): 20 to 25 s each on one H100.", "RPBE single point, with a search for lower electronic states, in the DFT code, 2 runs (127 atoms): 18 to 19 s each on one H100.", "r²SCAN single point, with a search for lower electronic states, in the DFT code (128 atoms): 207 s on 16 vCPUs (AMD EPYC).", "PBEsol single point, with a search for lower electronic states, in the DFT code (128 atoms): 87 s on 16 vCPUs (AMD EPYC).", "RPBE single point, with a search for lower electronic states, in the DFT code (128 atoms): 80 s on 16 vCPUs (AMD EPYC)."]}